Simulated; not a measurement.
{"formula": "Ti2Pd3Au", "space_group": "P4mm", "property": "plasma frequency and Fermi velocity", "method": {"name": "r²SCAN", "program": "The DFT code and BoltzTraP2 26.3.1", "known_error": "In our tests on 28 metals, its plasma frequencies missed the measured ones by 13% in the median and were mostly too high, most of all in the magnets Fe and FeSn, at 1.7 and 2.6 times the measured."}, "notes": ["BoltzTraP2 interpolated the bands from 216 irreducible k-points. The sums over the Fermi surface are at 300 K, without spin–orbit coupling. The plasma frequency is Drude's, unscreened. All electrons are taken to have one mean free path λ, which isn't calculated. Correlations that make electrons heavier are left out."], "values": {"plasma_frequency_eV": 3.82, "rms_fermi_velocity_1e5_m_per_s": 5.07, "resistivity_times_mean_free_path_1e-16_ohm_m2": 17.8, "lowest_plasma_frequency_eV": 2.82, "highest_plasma_frequency_eV": 4.24, "resistivity_times_mean_free_path_along_best_axis_1e-16_ohm_m2": 14.3, "resistivity_times_mean_free_path_along_worst_axis_1e-16_ohm_m2": 33.9}, "structure": {"cell": {"a": 3.307, "c": 8.557}, "sites": [["Ti", "1a", 0, 0, 0], ["Ti", "1b", 0.5, 0.5, 0.4849], ["Pd", "1a", 0, 0, 0.3285], ["Pd", "1a", 0, 0, 0.6448], ["Pd", "1b", 0.5, 0.5, 0.1487], ["Au", "1b", 0.5, 0.5, 0.8274]], "relaxed_in": "r²SCAN", "starting_structure": "a guess, made by putting other elements into another crystal's structure, and relaxing or resizing it with learned potentials"}, "ground_state": {"method": "r²SCAN", "program": "dft", "energy_above_hull_meV_per_atom": 0, "magnetic_order": "none"}, "notes_on_the_results": {"notes": ["The plasma frequency is 4.24 eV in the ab plane and 2.82 along c, with a root mean square of 3.82. On their own k-mesh, these sums have 0.34 states per eV and atom at the Fermi level.", "The resistivity times λ is 14.3 × 10⁻¹⁶ Ω m² in the ab plane and 33.9 along c, with a harmonic mean of 17.8."]}, "run_times": {"this_property": ["r²SCAN single point with band energies, 3 runs (6 atoms, 432 k-points): from 16 s (bands at 90 k-points) to 30 s (bands at 320 k-points) on 4 vCPUs (AMD EPYC), summing to 70 s.", "BoltzTraP2, band interpolation and Boltzmann transport, 2 runs (6 atoms, 3 bands): 3 s (90 irreducible k-points) and 4 s (216 irreducible k-points) on 4 vCPUs (AMD EPYC).", "Together these used 5.1 vCPU-minutes."]}}